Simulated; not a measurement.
{"reaction": "Co(CH2CHCH2)(CO)3 + SiH2I2 → CoI(CO)3 + SiH2ICH2CHCH2", "what": "Exchange of ligands in the gas: CH2CHCH2 on Co changes places with I on the Si of SiH2I2.", "abbreviations": {"CH2CHCH2": "allyl"}, "about": "One reaction of two uncharged molecules in the gas. The first is a precursor for atomic layer or chemical vapour deposition, a fragment of one or the product of its earlier exchanges, and the other a co-reactant, etchant, by-product or radical that it may meet. Such reactions run where doses overlap, and are only analogues of those on a surface. The reaction was listed by rule, so the same pair may react faster in another way, and its molecules may never have been made. Each is taken as a monomer, though some, such as BH3 and many of Al's, dimerise. Formulas show which atoms are joined, and no multiple bonds.", "method": {"program": "PySCF 2.15.1, in Gaussian basis sets with density fitting. Elements beyond Kr have scalar-relativistic core potentials, and lighter ones no relativity.", "search": "The learned potential OrbMol-v2 searched each molecule's shapes, conformers and spins. It sought the path from random guesses with the bonds half made, and by drawing the free molecules together, and followed each saddle down on both sides. Isomers of one complex are taken to interconvert freely.", "structures": "The lowest few forms of each molecule and the lowest path's saddles were relaxed in ωB97X-D3(BJ), in def2-TZVP with def2-SVP on C and H. So were that path's intermediates, and the reactants' complex and the deepest one where the potential binds them by over 34 kJ/mol, in one whole spin. That functional also gave the harmonic vibrations (by finite differences), the dipoles, the Mayer bond orders and the Hirshfeld charges, whose free atoms are spherical, spin-restricted Hartree–Fock ones.", "energies": "Single points on those structures in def2-TZVPD, with no counterpoise correction. ωB97M-V is the main method, and each molecule has the spin that is lowest in it. Open shells are unrestricted, and so is a singlet saddle, pair's complex or molecule with a partly filled d shell, where ωB97X-D3(BJ) finds that lower. Those states were tested for stability only in that functional, from which the others start. The d⁰ molecules of Cr, Ru and Os were tested too, unless a doubt says otherwise, but are taken as open shells only where all four functionals prefer that by 8 kJ/mol or more, since exact exchange favours it. Other singlet molecules are restricted and untested. r²SCAN has no exact exchange, and usually puts barriers too low. Spin–orbit coupling is left out, but for the levels of free O, OH and halogen atoms, which are from separate first-order PBE0 runs in our DFT code.", "CCSD(T)": "On restricted Hartree–Fock orbitals with a frozen core, in def2-TZVPP, plus MP2's change on going to def2-QZVPP. It isn't extrapolated to a complete basis. Transition metals' outer s and p shells, and the d shells of Ga to Br and In to I, are correlated in these valence bases with no counterpoise correction, which overbinds their saddles and complexes (by up to 26 kJ/mol, or 39%, in a few tests in MP2).", "thermal_terms": "Ideal gases at 1 bar, of rigid rotors with unscaled harmonic vibrations, each in one conformer. The entropy of modes under about 100 cm⁻¹ is damped by Grimme's formula. All the methods share these terms.", "rates": "Transition-state theory from the free reactants over each saddle, with Eckart's tunnelling. That is in series with their meeting, as hard spheres 5 Å across, and with the products' parting, by detailed balance with such a meeting (or for a single product, with its falling apart at kT/h). They're forward rates, in the limit of high pressure, with any complex in a steady state. An error of 10 kJ/mol changes one eightfold at 300 °C. The shared entropies' error can be tenfold too, and isn't in the spread."}, "known_errors": ["Against measurements on small molecules, ωB97M-V missed three of our five marks. Its reaction enthalpies are off by 7 kJ/mol on average (8%) in 27 cases with no transition metal, which passed, and by 20 (24%) in 14 with one, which missed. Its 16 rates of abstraction are off threefold on average, which passed. Its 12 other rates are off twentyfold, and their changes between like cases by 106%, which missed. The worst are its only two of transition metals: Ti(NMe2)4 with NH3 is ten million times too slow, for no known reason, and Fe(CO)4 with H2, which changes spin, 20,000 times too fast. Its 20 activation energies are off by 7 kJ/mol (42%), which missed. In that order CCSD(T), which lacks that Ti case, is off by 6%, 16%, elevenfold, eightfold and 21%. Four more cases have no calculated rate. Nearly all the rates are of silanes and germanes, and none is of Mo, W, Ru, Rh or Ir, nor of an exchange between centres, a silylation, an addition to an oxo or a transfer of O.", "In 47 random cases with a rate, most of them small, a separate search from other random starts gave one over ten times higher in 1 (2%), by 300,000 times, and over ten times lower in 2.", "DFT refines only the potential's lowest saddle for a stage, unless that fails. "], "molecules": {"Co(CH2CHCH2)(CO)3": {"spin": "singlet", "reacting_bonds": ["Co–C 1.99 Å, order 0.48; summed over that group's 3 donor atoms, 1.93"], "charges_e": ["Co -0.02"], "dipole_D": 1.75, "symmetry_number": 1}, "SiH2I2": {"spin": "singlet", "reacting_bonds": ["Si–I 2.41 Å, order 1.18"], "charges_e": ["Si +0.24"], "dipole_D": 0.84, "symmetry_number": 2}, "CoI(CO)3": {"spin": "triplet", "reacting_bonds": ["Co–I 2.45 Å, order 1.01"], "charges_e": ["Co +0.02"], "dipole_D": 4.57, "symmetry_number": 3}, "SiH2ICH2CHCH2": {"spin": "singlet", "reacting_bonds": ["Si–C 1.87 Å, order 1.06"], "charges_e": ["Si +0.29"], "dipole_D": 1.73, "symmetry_number": 1}}, "reaction_enthalpy_at_298_K_kJ_mol": {"ωB97M-V": -41.9, "PW6B95-D3(BJ)": -31.4, "PBE0-D3(BJ)": -22.4, "r²SCAN-D4": 37.7, "CCSD(T)": 39.5, "range": "81.4 kJ/mol, 235% of their mean size", "signs": "differ"}, "of_which_zero_point_kJ_mol": -9.4, "reaction_entropy_at_298_K_J_mol_K": 56.4, "ωB97M-V_reaction_free_energy_at_1_bar_kJ_mol": {"100 °C": -62.2, "200 °C": -66.7, "300 °C": -71.2, "400 °C": -75.6}, "paths": [{"whole_spin": "singlet", "tries": 240, "path": "The lowest that one search found. A lower one may exist.", "another_search": "Those tries were in two searches, and the other's path is 2.6 powers of ten slower at 300 °C in ωB97M-V.", "stages": [{"saddle_between": "the reactants' complex and the products' complex, by descents in DFT", "imaginary_mode_cm-1": "90i", "enthalpy_over_the_free_reactants_at_298_K_kJ_mol": {"ωB97M-V": 94.9, "PW6B95-D3(BJ)": 88.3, "PBE0-D3(BJ)": 96.3, "r²SCAN-D4": 135.5, "range": "47.2 kJ/mol, 45% of their mean size", "signs": "agree"}, "of_which_zero_point_kJ_mol": 2.4, "entropy_at_298_K_J_mol_K": -184.0, "parting": ["Co–C 2.25 Å, order 0.44; summed over that group's 3 donor atoms, 0.80", "Si–I 2.78 Å, order 0.64"], "forming": ["Co–I 3.41 Å, order 0.19", "Si–C 1.90 Å, order 1.00"], "other_bonds_between_the_two": ["Co–Si 2.98 Å, order 0.12", "Co–H 2.04 Å, order 0.13"], "charge_on_the_first_reactants_atoms_e": 0.46, "structure_Å": "Co 0.00 0.00 0.00; C -1.66 1.01 -2.52; H -2.05 1.99 -2.22; H -2.11 0.68 -3.47; C -1.90 -0.02 -1.47; H -1.87 -1.06 -1.82; C -2.23 0.23 -0.16; H -2.53 -0.59 0.50; H -2.49 1.24 0.14; C 0.08 -1.78 -0.46; O 0.09 -2.90 -0.59; C -0.34 1.20 1.36; O -0.57 1.81 2.28; C 1.71 -0.07 0.55; O 2.79 -0.10 0.88; I 0.38 3.24 -1.01; Si 0.22 1.09 -2.77; H 1.03 0.44 -1.70; H 0.81 1.94 -3.80; I 0.34 -1.12 -4.12"}], "lowest_complexes_found": [{"what": "the products' complex", "enthalpy_over_the_free_reactants_at_298_K_kJ_mol": {"ωB97M-V": -36.4, "PW6B95-D3(BJ)": -29.3, "PBE0-D3(BJ)": -33.0, "r²SCAN-D4": -13.1, "range": "23.3 kJ/mol, 83% of their mean size", "signs": "agree"}, "entropy_at_298_K_J_mol_K": -175.0, "parting": ["Co–C 2.08 Å, order 0.59; summed over that group's 3 donor atoms, 1.20", "Si–I 5.50 Å, order 0.00"], "forming": ["Co–I 2.56 Å, order 0.77", "Si–C 1.87 Å, order 1.05"], "other_bonds_between_the_two": ["C–I 2.97 Å, order 0.12"], "charge_on_the_first_reactants_atoms_e": 0.16}]}, {"whole_spin": "triplet", "tries": 176, "path": "The lowest found. A lower one may exist.", "stages": [{"imaginary_mode_cm-1": "208i", "enthalpy_over_the_free_reactants_at_298_K_kJ_mol": {"ωB97M-V": 102.5, "PW6B95-D3(BJ)": 94.7, "PBE0-D3(BJ)": 106.3, "r²SCAN-D4": 172.2, "range": "77.5 kJ/mol, 65% of their mean size", "signs": "agree"}, "of_which_zero_point_kJ_mol": -8.7, "entropy_at_298_K_J_mol_K": -147.1, "parting": ["Co–C 2.15 Å, order 0.63; summed over that group's 3 donor atoms, 0.73", "Si–I 2.45 Å, order 1.03"], "forming": ["Co–I 3.01 Å, order 0.26", "Si–C 2.48 Å, order 0.39"], "charge_on_the_first_reactants_atoms_e": 0.09, "spin_on_them": 1.87, "structure_Å": "Co 0.00 0.00 0.00; C -2.51 1.72 -2.14; H -3.09 2.28 -1.41; H -2.57 2.06 -3.18; C -2.11 0.42 -1.89; H -1.70 -0.12 -2.75; C -2.04 -0.26 -0.64; H -2.14 -1.35 -0.73; H -2.69 0.15 0.15; C 0.56 -1.58 -0.98; O 0.70 -2.49 -1.65; C -0.35 -0.77 1.72; O -0.71 -1.20 2.70; C 1.77 0.72 0.35; O 2.83 0.98 0.67; I 1.88 3.98 -1.44; Si -0.32 2.79 -1.66; H 0.25 1.50 -2.10; H -0.97 3.80 -2.52; I -0.95 2.76 0.70"}]}], "rates": {"whole_spin": "triplet", "°C": [100, 200, 300, 400], "log10_rate_constant_cm3_per_molecule_and_s": {"ωB97M-V": [-28.6, -25.5, -23.5, -22.0], "PW6B95-D3(BJ)": [-27.5, -24.6, -22.7, -21.4], "PBE0-D3(BJ)": [-29.1, -25.9, -23.8, -22.3], "r²SCAN-D4": [-38.3, -33.2, -29.8, -27.4], "range": [10.8, 8.6, 7.1, 6.0]}, "ωB97M-V_log10_chance_per_collision": [-18.9, -15.9, -13.9, -12.4], "ωB97M-V_limited_at_300_°C_by": "a saddle", "ωB97M-V_tunnelling_factor_at_the_highest_saddle": [1.0, 1.0, 1.0, 1.0]}, "doubts": ["Some of these results are doubtful; see the notes after them."], "notes_on_the_results": {"doubts": ["CCSD(T) is unsure for Co(CH2CHCH2)(CO)3, whose T1 diagnostic is 0.052.", "On the potential the singlet saddle's descent towards the reactants stops in a strained form, about 66 kJ/mol over them. The way between the two wasn't sought, so the barrier may be higher.", "The rate is the triplet path's, which the reactants in their lowest spins can reach only by a change of spin. That crossing wasn't calculated, and can make it far slower.", "The singlet path, which the reactants enter with no crossing, gives a log10 rate constant of -24.5 at 300 °C in ωB97M-V, which is what would remain if they never crossed on the way in."]}, "run_times": ["search over shapes, conformers and spins, with the learned potential OrbMol-v2, 4 runs (5 to 15 atoms): 13 to 78 s each on 4 vCPUs (AMD EPYC, Intel Xeon).", "ωB97X-D3(BJ) relaxations and vibrations, and single points in four functionals, in PySCF, 2 runs (12 to 15 atoms): 286 to 2,497 s each on 8 vCPUs (AMD EPYC).", "ωB97X-D3(BJ) relaxations and vibrations, and single points in four functionals, in PySCF (5 atoms): 118 s on 4 vCPUs (AMD EPYC).", "ωB97X-D3(BJ) relaxations and vibrations, and single points in four functionals, in PySCF (8 atoms): 2,775 s on 16 vCPUs (AMD EPYC).", "search for a reaction's path, with the learned potential OrbMol-v2, 4 runs (20 atoms): 785 to 1,731 s each on 16 vCPUs (AMD EPYC, Intel Xeon).", "ωB97X-D3(BJ) saddle search and vibrations, and single points in four functionals, in PySCF, 3 runs (20 atoms): 3,826 to 7,779 s each on 16 vCPUs (AMD EPYC, Intel Xeon).", "ωB97X-D3(BJ) relaxation of a complex, its vibrations, and single points in four functionals, in PySCF, 2 runs (20 atoms): 4,627 to 5,820 s each on 16 vCPUs (AMD EPYC, Intel Xeon).", "CCSD(T) in a triple-zeta basis, and MP2 in that and a quadruple-zeta one, in PySCF, 2 runs (8 to 15 atoms): 4,518 to 8,634 s each on 32 vCPUs (AMD EPYC).", "CCSD(T) in a triple-zeta basis, and MP2 in that and a quadruple-zeta one, in PySCF (5 atoms): 122 s on 8 vCPUs (AMD EPYC).", "CCSD(T) in a triple-zeta basis, and MP2 in that and a quadruple-zeta one, in PySCF (12 atoms): 751 s on 16 vCPUs (AMD EPYC)."]}